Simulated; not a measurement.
{"material": "P6₃/mmc PtSb(10-10) on P-3m1 MgI₂(0001)", "family": "metals on semiconductors and insulators", "design": {"substrate": "MgI2", "film": "PtSb", "fit": 1}, "method": "One abrupt interface between two stoichiometric slabs in vacuum, at 0 K, with the film strained to the substrate. Indices are on the axes of each space group's standard setting. Each crystal was relaxed beforehand in r²SCAN+rVV10 in VASP. The learned potential PET-MAD ranked its faces and endings, and with D3 chose the arrangement, and but for magnetic metals and some other magnets set the film's thinning and inner displacements and each slab's far face, which DFT holds as they are. r²SCAN+rVV10 in our DFT code (PAW, 480 eV, dipole correction) relaxed up to 6 Å on each side of the interface, and the same atoms of each slab alone, for up to three pairs of endings. The values are those of the pair with the highest work of separation less the cost of its two cuts, which is the potential's less what the bare slabs gain in DFT. Band edges are those of the unstrained bulk crystals in HSE06, plus any spin–orbit shift from r²SCAN in VASP, lined up by the atoms' potentials in each slab's middle, and followed to the interface along any field there.", "check_against_measurements": {"summary": "The barriers were compared with published measurements on 249 pairs, whatever face was measured and with a pair's two barriers related by its measured gap, and were 0.45 eV off for electrons and 0.53 for holes (root mean square), with the largest misses on wide gaps. Their differences between two substrates under one metal beat predicting none, though for electrons only narrowly without the gaps of over 5 eV, but those between two metals on one substrate didn't: they were 0.44 eV off against 0.38, though 70% of those measured at 0.2 eV or more had the right sign. The works were compared with those of 62 pairs, mostly from liquid drops on ceramics or glass and then raised by 28% (the median by which the solid metals' calculated surface energies exceed their liquids' measured surface tensions), and were 0.76 J/m² too high on average, most of all on nitrides, SiC and diamond, and their differences were worse than predicting none (1.04 against 0.54 J/m²). The dipole is unchecked. Where two metals' barriers were calculated to differ by 0.65 eV or more, the measured difference was typically a third of that, so a ranking of metals is the calculation's, and may not hold in real contacts. The 25 electron barriers that were calculated at 0.6 eV or less, with 1.5 eV or more for holes, were 0.5 eV too low on average. About a fifth of the library was added after this comparison: most of its magnets, ordered alloys and semimetals, every crystal of over 24 atoms, and those with Pr, Nd or a noble gas. Eleven electron barriers with those metals, seven of them Cr's, were then 0.77 eV off, or 0.43 without Cr on BN, which was 2.2 eV too low. Three more were stopped unfinished.", "properties": {"electron barrier": {"bar": "missed, with an error in a change of substrate of 0.63 eV, against a bar of 0.40 and 1.31 for predicting no change", "least_change_taken_as_resolved": "0.65 eV"}, "hole barrier": {"bar": "missed, with an error in a change of substrate of 0.80 eV, against a bar of 0.40 and 1.71 for predicting no change", "least_change_taken_as_resolved": "0.8 eV"}}, "failed": {"a barrier's change between two metals on one substrate": "an error of 0.44 eV, against a bar of 0.40 and 0.38 for predicting no change", "work of separation": "an error in a change of 1.04 J/m², against a bar of 0.45 and 0.54 for predicting no change"}}, "known_limit": "Against measurements of liquid metals on crystals with a gap, this method's works of separation did worse than predicting no change. They are those of ideal, clean faces, and can be many times the measured ones, above all on diamond, SiC and nitrides.", "warnings": ["Nothing tests how far the two crystals would react in time, or whether this interface could be grown. Other faces, endings or oxygen contents can give very different values."], "substrate": {"formula": "MgI2", "space_group": "P-3m1", "lattice_lengths_A": [4.155, 4.155, 6.869], "face": "(0001)", "cells_in_the_ending": 1, "outer_planes_before_relaxing": "I, Mg at 1.7 Å", "on_the_relaxed_bare_face": "each element's outermost atom lies at a depth of 0.0 Å for I and 1.7 Å for Mg", "hse06_gap_eV": 4.14, "r2scan_rvv10_gap_without_spin_orbit_coupling_eV": 4.08, "spin_orbit_coupling_included": true, "bare_ionisation_energy_eV": 6.64, "bare_electron_affinity_eV": 2.5}, "film": {"formula": "PtSb", "space_group": "P6_3/mmc", "lattice_lengths_A": [4.16, 4.16, 5.52], "face": "(10-10)", "cells_in_the_ending": 1, "outer_planes_before_relaxing": "Sb, Pt₂ at 1.2 Å, Sb at 2.4 Å", "on_the_relaxed_bare_face": "each element's outermost atom lies at a depth of 0.0 Å for Sb and 1.2 Å for Pt", "note": "The lattice lengths are the unstrained crystal's, and the bare levels the strained film's.", "bare_work_function_eV": 4.63}, "fit": "4 cells of PtSb(10-10) on 6 of MgI₂(0001), with [1-210] along [11-20], in 89.7 Å² and 118 atoms; the film is strained by −0.1% and −2.2% in the plane and +1.3% along its normal", "values": {"electron_barrier_eV": 1.87, "hole_barrier_eV": 2.27, "work_of_separation_J_per_m2": 0.22, "shortest_distance_across_A": 3.74, "interface_dipole_eV": 0.26}, "standard_errors": {}, "definitions": {"electron_barrier_eV": "The substrate's conduction edge less the Fermi level.", "hole_barrier_eV": "The Fermi level less the substrate's valence edge.", "work_of_separation_J_per_m2": "The energy to part the interface into two relaxed slabs, with the film still strained.", "shortest_distance_across_A": "The shortest distance between an atom of the substrate and one of the film.", "interface_dipole_eV": "How far joining raises the film's levels against the substrate's, from where a common vacuum level puts them."}, "search": ["the learned potential PET-MAD, with D3's dispersion, relaxed 32 placings, and has a work of separation of 0.22 J/m² for this one", "MgI₂ ends, before relaxing and in one cell of its face, in I, Mg at 1.7 Å", "PtSb ends, before relaxing and in one cell of its face, in Sb, Pt₂ at 1.2 Å, Sb at 2.4 Å"], "other_endings": [], "bonding": "shortest distance across 3.74 Å (Sb–I, the film's atom first); contacts within 1.17 times their covalent radii and 0.7 Å of both atoms' shortest: none", "structure": {"cell_A": [[4.155, 0.0, 0.0], [0.0, 21.592, 0.0], [0.0, 0.0, 48.0]], "symbols": "I Mg I I Mg I I Mg I I Mg I I Mg I I Mg I I Mg I I Mg I I Mg I I Mg I I Mg I I Mg I I Mg I I Mg I I Mg I I Mg I I Mg I I Mg I Sb Pt Pt Sb Sb Pt Pt Sb Sb Pt Pt Sb Sb Pt Pt Sb Sb Pt Pt Sb Sb Pt Pt Sb Sb Pt Pt Sb Sb Pt Pt Sb Sb Pt Pt Sb Sb Pt Pt Sb Sb Pt Pt Sb Sb Pt Pt Sb Sb Pt Pt Sb Sb Pt Pt Sb Sb Pt Pt Sb Sb Pt Pt Sb", "substrate_atoms": 54, "positions_from_the_learned_potential_A": [[2.07, 1.2, 7.21], [4.15, 21.59, 8.86], [4.15, 2.39, 10.52], [2.08, 1.2, 14.04], [0.0, 0.0, 15.71], [4.16, 2.4, 17.37], [2.11, 1.19, 20.85], [0.02, 0.01, 22.51], [0.07, 2.42, 24.13], [4.15, 4.79, 7.21], [2.07, 3.59, 8.86], [2.07, 5.99, 10.52], [4.16, 4.8, 14.04], [2.08, 3.6, 15.71], [2.08, 6.0, 17.37], [0.02, 4.83, 20.86], [2.12, 3.61, 22.48], [2.09, 5.99, 24.21], [2.07, 8.39, 7.21], [4.15, 7.19, 8.86], [4.15, 9.59, 10.52], [2.08, 8.4, 14.04], [4.16, 7.2, 15.71], [4.16, 9.6, 17.37], [2.07, 8.4, 20.9], [4.15, 7.21, 22.56], [4.14, 9.63, 24.21], [4.15, 11.99, 7.21], [2.07, 10.79, 8.86], [2.07, 13.19, 10.52], [-0.0, 12.0, 14.04], [2.08, 10.8, 15.71], [2.08, 13.19, 17.37], [4.11, 12.0, 20.85], [2.04, 10.81, 22.51], [1.99, 13.22, 24.13], [2.07, 15.59, 7.21], [4.15, 14.39, 8.86], [4.15, 16.79, 10.52], [2.08, 15.59, 14.04], [4.16, 14.39, 15.71], [4.16, 16.79, 17.37], [2.05, 15.64, 20.86], [4.1, 14.42, 22.48], [4.13, 16.79, 24.22], [4.15, 19.19, 7.21], [2.07, 17.99, 8.86], [2.07, 20.39, 10.52], [4.16, 19.19, 14.04], [2.08, 17.99, 15.71], [2.08, 20.39, 17.37], [4.15, 19.19, 20.9], [2.06, 18.02, 22.57], [2.08, 20.43, 24.22], [1.02, 15.91, 40.79], [3.1, 17.25, 39.57], [3.1, 14.56, 39.56], [1.02, 13.21, 38.48], [3.1, 15.91, 37.22], [1.02, 17.26, 36.02], [1.02, 14.56, 36.03], [3.1, 13.21, 34.81], [1.02, 15.91, 33.62], [3.1, 17.26, 32.4], [3.11, 14.56, 32.41], [1.03, 13.21, 31.22], [3.13, 15.92, 29.95], [1.04, 17.26, 28.86], [1.06, 14.55, 28.88], [3.15, 13.21, 27.7], [1.02, 10.51, 40.79], [3.1, 11.85, 39.57], [3.1, 9.16, 39.56], [1.02, 7.81, 38.48], [3.1, 10.51, 37.22], [1.02, 11.86, 36.02], [1.02, 9.16, 36.03], [3.1, 7.81, 34.81], [1.02, 10.51, 33.62], [3.11, 11.86, 32.4], [3.1, 9.17, 32.41], [1.02, 7.81, 31.21], [3.12, 10.5, 29.95], [1.05, 11.86, 28.88], [1.04, 9.15, 28.86], [3.1, 7.81, 27.66], [1.02, 5.11, 40.79], [3.1, 6.46, 39.57], [3.1, 3.76, 39.56], [1.02, 2.41, 38.48], [3.1, 5.11, 37.22], [1.02, 6.47, 36.02], [1.02, 3.76, 36.03], [3.1, 2.41, 34.81], [1.02, 5.11, 33.62], [3.1, 6.46, 32.4], [3.1, 3.77, 32.41], [1.02, 2.41, 31.22], [3.08, 5.12, 29.95], [1.0, 6.46, 28.86], [0.99, 3.76, 28.88], [3.06, 2.41, 27.7], [1.02, 21.3, 40.79], [3.1, 1.06, 39.57], [3.1, 19.96, 39.56], [1.02, 18.6, 38.48], [3.1, 21.31, 37.22], [1.02, 1.07, 36.02], [1.02, 19.95, 36.03], [3.1, 18.61, 34.81], [1.02, 21.31, 33.62], [3.1, 1.06, 32.4], [3.1, 19.96, 32.41], [1.02, 18.6, 31.21], [3.08, 21.29, 29.95], [0.99, 1.06, 28.88], [1.0, 19.95, 28.86], [3.1, 18.61, 27.65]], "relaxed_positions_A": [[2.07, 1.2, 7.21], [4.15, 21.59, 8.86], [4.15, 2.39, 10.52], [2.08, 1.2, 14.04], [0.0, 0.0, 15.71], [4.16, 2.4, 17.37], [2.11, 1.2, 20.85], [0.02, 0.01, 22.53], [0.08, 2.42, 24.15], [4.15, 4.79, 7.21], [2.07, 3.59, 8.86], [2.07, 5.99, 10.52], [4.16, 4.8, 14.04], [2.08, 3.6, 15.71], [2.08, 6.0, 17.37], [0.03, 4.83, 20.86], [2.13, 3.62, 22.49], [2.08, 5.98, 24.24], [2.07, 8.39, 7.21], [4.15, 7.19, 8.86], [4.15, 9.59, 10.52], [2.08, 8.4, 14.04], [4.16, 7.2, 15.71], [4.16, 9.6, 17.37], [2.07, 8.4, 20.91], [4.15, 7.21, 22.59], [4.14, 9.64, 24.23], [4.15, 11.99, 7.21], [2.07, 10.79, 8.86], [2.07, 13.19, 10.52], [0.0, 12.0, 14.04], [2.08, 10.8, 15.71], [2.08, 13.19, 17.37], [4.11, 12.0, 20.85], [2.05, 10.8, 22.53], [1.99, 13.22, 24.15], [2.07, 15.59, 7.21], [4.15, 14.39, 8.86], [4.15, 16.79, 10.52], [2.08, 15.59, 14.04], [4.16, 14.39, 15.71], [4.16, 16.79, 17.37], [2.04, 15.63, 20.86], [4.1, 14.42, 22.49], [4.14, 16.78, 24.24], [4.15, 19.19, 7.21], [2.07, 17.99, 8.86], [2.07, 20.39, 10.52], [4.16, 19.19, 14.04], [2.08, 17.99, 15.71], [2.08, 20.39, 17.37], [4.15, 19.19, 20.91], [2.07, 18.01, 22.59], [2.08, 20.43, 24.23], [1.02, 15.9, 40.8], [3.1, 17.25, 39.57], [3.1, 14.56, 39.57], [1.02, 13.2, 38.48], [3.1, 15.91, 37.22], [1.02, 17.26, 36.02], [1.02, 14.55, 36.03], [3.1, 13.21, 34.81], [1.02, 15.91, 33.62], [3.1, 17.25, 32.4], [3.11, 14.56, 32.4], [1.03, 13.21, 31.24], [3.13, 15.91, 29.91], [1.04, 17.26, 28.87], [1.06, 14.56, 28.88], [3.15, 13.21, 27.7], [1.02, 10.51, 40.8], [3.1, 11.85, 39.57], [3.1, 9.16, 39.57], [1.02, 7.81, 38.48], [3.1, 10.51, 37.22], [1.02, 11.86, 36.02], [1.02, 9.16, 36.03], [3.1, 7.81, 34.81], [1.02, 10.51, 33.62], [3.1, 11.85, 32.4], [3.1, 9.17, 32.4], [1.02, 7.81, 31.23], [3.13, 10.5, 29.91], [1.06, 11.86, 28.88], [1.04, 9.16, 28.87], [3.1, 7.81, 27.68], [1.02, 5.11, 40.8], [3.1, 6.45, 39.57], [3.1, 3.76, 39.57], [1.02, 2.41, 38.48], [3.1, 5.11, 37.22], [1.02, 6.46, 36.02], [1.02, 3.76, 36.03], [3.1, 2.41, 34.81], [1.02, 5.11, 33.62], [3.1, 6.46, 32.4], [3.1, 3.77, 32.4], [1.02, 2.41, 31.24], [3.08, 5.12, 29.91], [1.0, 6.46, 28.87], [0.99, 3.76, 28.88], [3.06, 2.41, 27.7], [1.02, 21.3, 40.8], [3.1, 1.06, 39.57], [3.1, 19.96, 39.57], [1.02, 18.6, 38.48], [3.1, 21.3, 37.22], [1.02, 1.07, 36.02], [1.02, 19.95, 36.03], [3.1, 18.61, 34.81], [1.02, 21.31, 33.62], [3.1, 1.06, 32.4], [3.1, 19.96, 32.4], [1.02, 18.61, 31.23], [3.08, 21.3, 29.91], [0.99, 1.06, 28.88], [1.0, 19.95, 28.87], [3.1, 18.61, 27.68]], "largest_force_eV_per_A": 0.024}, "run_times": ["structure search with the learned potential PET-MAD and D3 (118 atoms): 228 s on 16 vCPUs (AMD EPYC).", "r²SCAN+rVV10 potentials and edges of a bulk crystal in our DFT code (3 atoms): 5 s on 16 vCPUs (AMD EPYC).", "HSE06 band edges of a bulk crystal in our DFT code (3 atoms): 6 s on 16 vCPUs (AMD EPYC).", "r²SCAN+rVV10 relaxation of a slab in our DFT code, 3 runs (54 to 118 atoms): 49 to 324 s each on 16 vCPUs (AMD EPYC).", "r²SCAN+rVV10 single point of a slab in our DFT code, 3 runs (54 to 118 atoms): 64 to 295 s each on 16 vCPUs (AMD EPYC)."]}